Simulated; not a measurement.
{"formula": "BaWO3(SeO3)", "space_group": "P2_1/c", "property": "band gap", "method": {"name": "HSE06, without phonons or spin–orbit coupling, but for the values that name the coupling", "program": "dft"}, "notes": ["The change that spin–orbit coupling makes to the gap is from HSE06 made self-consistent with it.", "Coordinates of k are in the reciprocal axes of the conventional cell."], "values": {"band_gap_eV": 5.01, "gap_type": "indirect", "valence_top_at": "zone-boundary point k = (0.5, 0, 0)", "conduction_bottom_at": "Γ", "least_direct_gap_eV": 5.17, "least_direct_gap_at": "zone-boundary point k = (0.5, 0, 0)", "band_gap_with_spin_orbit_eV": 4.97, "least_direct_gap_with_spin_orbit_eV": 5.11}, "structure": {"cell": {"a": 6.302, "b": 10.174, "c": 8.399, "beta": 94.8}, "sites": [["Ba", "4e", 0.2462, 0.1908, 0.0115], ["W", "4e", 0.2671, 0.5806, 0.2309], ["Se", "4e", 0.2096, 0.601, 0.8228], ["O", "4e", 0.0615, 0.0207, 0.2285], ["O", "4e", 0.0851, 0.7375, 0.7388], ["O", "4e", 0.1077, 0.6138, 0.0034], ["O", "4e", 0.3089, 0.089, 0.6976], ["O", "4e", 0.3137, 0.5889, 0.4423], ["O", "4e", 0.4939, 0.153, 0.3251]], "relaxed_in": "r²SCAN", "starting_structure": "a guess, made by putting other elements into another crystal's structure, and relaxing or resizing it with learned potentials"}, "ground_state": {"method": "r²SCAN", "program": "dft", "energy_above_hull_meV_per_atom": 0, "band_gap_eV": 3.99, "band_gap_with_spin_orbit_eV": 3.95, "magnetic_order": "none"}, "notes_on_the_results": {"on_the_method": {"known_error": "In our tests on 35 oxides of early transition metals to which it gave over 4 eV, HSE06's gap was always wider than the measured one, mostly an edge of absorption, by 1.0 eV on average."}}, "run_times": {"this_property": ["HSE06 single point with band energies, 2 runs (36 atoms): 20 s (8 k-points, bands at 1 k-point) and 49 s (12 k-points, bands at 7 k-points) on 16 vCPUs (AMD EPYC).", "HSE06+SOC single point with band energies (36 atoms, 8 k-points, bands at 1 k-point): 87 s on 32 vCPUs (AMD EPYC).", "Together these used 65 vCPU-minutes."]}}